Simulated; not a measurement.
{"series": "Local modes of Be_Al–Si_Al(0) across hosts", "what_changes": "the host", "about": "These values are gathered from the members' own records, and the series may have further members that aren't given here. A pair of members is compared in the methods that have both. The methods disagree on it if two put it in opposite orders, each by more than any stated margin, and it's otherwise too close to tell if one is within that margin. Signs are counted likewise. A percentage is null where the mean size is within the margin. Agreement between methods doesn't show that they're right.", "quantities": [{"quantity": "the harmonic wavenumber of the highest local vibrational mode of the defect's light atoms and their neighbours, in cm⁻¹", "methods_and_checks": ["Plane-wave PAW DFT in VASP, by finite displacements, in cells of 64 to 224 sites. Each method relaxes the defect itself, on one fixed lattice. A mode counts as local only outside the host's phonon bands, so a defect with none may still vibrate faster than one whose mode lies in a gap between them. Another method's value is for the mode that is highest in r²SCAN, though it may not be that method's own highest. It's r²SCAN's value times their ratio, which may be from a smaller cell or fewer k-points. A small v is a vacancy. For modes of heavier atoms, r²SCAN passed a check against 45 measured lines in semiconductors, with none in an oxide. It found no mode for one. Its harmonic values of the rest were 2.0% off on average and 9% at worst, and its changes between defects in one host were 8% off, with the right sign in 269 of the 270 that were over 3%. HSE06 was about 2% off, and PBEsol and RPBE 3 to 4% too low."], "members": [{"member": "wurtzite AlN", "note": "In r²SCAN it lies in the gap between the host's phonon bands, from 577 to 623 cm⁻¹. It's mostly a motion of the atoms about the light ones.", "r²SCAN": 599.0, "HSE06": 595.0, "PBEsol": 588.0, "RPBE": 593.0}, {"member": "zinc-blende AlAs", "note": "In r²SCAN it lies 17% above the host's phonon bands. The light atom with the largest share is Be (90%), which is nearest to As at 2.30 Å and As at 2.30 Å.", "r²SCAN": 473.0, "HSE06": 479.0, "PBEsol": 473.0, "RPBE": 479.0}], "agreement": {"margin": 10.0, "all methods": {"on_each_member's_sign": {"agree": 2, "disagree": 0}, "on_each_pair's_order": {"agree": 1, "disagree": 0}}, "HSE06 against r²SCAN": {"on_each_member's_sign": {"agree": 2, "disagree": 0}, "on_each_pair's_order": {"agree": 1, "disagree": 0}, "mean_difference": 1.0, "mean_absolute_difference_as_percent_of_the_mean_size": 0.9, "mean_absolute_difference_in_changes_between_members_as_percent_of_their_mean_size": 7.9}, "PBEsol against r²SCAN": {"on_each_member's_sign": {"agree": 2, "disagree": 0}, "on_each_pair's_order": {"agree": 1, "disagree": 0}, "mean_difference": -5.5, "mean_absolute_difference_as_percent_of_the_mean_size": 1.0, "mean_absolute_difference_in_changes_between_members_as_percent_of_their_mean_size": 8.7}, "RPBE against r²SCAN": {"on_each_member's_sign": {"agree": 2, "disagree": 0}, "on_each_pair's_order": {"agree": 1, "disagree": 0}, "mean_difference": 0.0, "mean_absolute_difference_as_percent_of_the_mean_size": 1.1, "mean_absolute_difference_in_changes_between_members_as_percent_of_their_mean_size": 9.5}}}]}